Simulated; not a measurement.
{"formula": "LiRaAs", "space_group": "P6_3/mmc", "property": "effective masses", "method": {"name": "r²SCAN+rVV10 without spin–orbit coupling or phonons, as the bare bands' conductivity masses, averaged over each edge's carriers at 300 K", "program": "The DFT code and BoltzTraP2 26.3.1", "known_error": "In our tests against HSE06 with spin–orbit coupling, r²SCAN's mean masses were 8% off for the electrons of 12 semiconductors and 13% off for the holes of nine, which were mostly too light."}, "notes": ["A carrier's mass is the harmonic mean over directions.", "The distance to the next band is the least at one k-point, among the states within 0.1 eV of the edge.", "Spin–orbit coupling on its heavy atoms can change the masses markedly.", "The remaining notes are on the crystal's structure and ground state.", "Nearly all the compounds of Ra from which the hull is built are copies of like elements' compounds, so a missing competing phase is likelier than usual.", "The gap in r²SCAN+rVV10 is typically 20 to 30% too narrow, by our tests.", "With spin–orbit coupling a gap in r²SCAN+rVV10 is usually too narrow, so it needn't be nearer the real one than the gap without."], "values": {"electron_mass_mₑ": 0.19, "electron_masses_by_direction_mₑ": {"in the ab plane": 0.36, "along c": 0.097}, "electron_density_of_states_mass_mₑ": 0.22, "effective_density_of_conduction_states_at_300_K_per_cm3": 2.5e+18, "conduction_bottom_at": "Γ", "distance_to_the_next_conduction_band_eV": 1.4, "hole_mass_mₑ": 0.68, "hole_density_of_states_mass_mₑ": 1.1, "effective_density_of_valence_states_at_300_K_per_cm3": 2.8e+19, "valence_top_at": "Γ", "distance_to_the_next_valence_band_eV": 0.0}, "structure": {"cell": {"a": 4.678, "c": 9.174}, "sites": [["Li", "2c", "1/3", "2/3", 0.25], ["Ra", "2a", 0, 0, 0], ["As", "2d", "1/3", "2/3", 0.75]], "relaxed_in": "r²SCAN+rVV10", "starting_structure": "a guess, made by putting other elements into another crystal's structure, with its cell estimated from like compounds, by learned potentials and a fit to DFT's volumes"}, "ground_state": {"method": "r²SCAN+rVV10", "program": "dft", "energy_above_hull_meV_per_atom": 0, "magnetic_order": "none"}, "run_times": {"this_property": ["r²SCAN+rVV10 single point with band energies, 4 runs (6 atoms, 75 k-points): from 15 s (bands at 36 k-points) to 23 s (bands at 92 k-points) on 4 vCPUs (Intel Xeon), summing to 76 s.", "r²SCAN+rVV10 single point with band energies, 2 runs (6 atoms, 75 k-points, bands at 320 k-points): 13 to 16 s each on 16 vCPUs (Intel Xeon).", "BoltzTraP2, band interpolation and Boltzmann transport (6 atoms, 6 bands, 238 irreducible k-points): 22 s on 4 vCPUs (AMD EPYC).", "Together these used 14 vCPU-minutes."]}}